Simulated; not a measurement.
{"series": "Ordered monolayers: R–SH → RS* + H*; bare α-Al₂O₃(1-102); 4.11 molecules per nm²", "what_changes": "the tail", "about": "These values are gathered from the members' own records, and the series may have further members that aren't given here. A pair of members is compared in the methods that have both. The methods disagree on it if two put it in opposite orders, each by more than any stated margin, and it's otherwise too close to tell if one is within that margin. Signs are counted likewise. A percentage is null where the mean size is within the margin. Agreement between methods doesn't show that they're right.", "quantities": [{"quantity": "the energy of the equation, per molecule, in eV", "methods_and_checks": ["Plane-wave PAW DFT in VASP 6.6.1, at 0 K with no vibrations. rev-vdW-DF2 relaxed the structures, and r²SCAN+rVV10, optB88-vdW and BEEF-vdW are single points on those. These calculations missed our marks against measured monolayers, as their changes of work function are off by 69 to 87%, mostly too negative, and their energies are unchecked. A second, harder search of 55 random layers found a packing over 0.1 eV lower for 3 of them, by up to 0.3 eV (16%). It moved their changes of work function, which depend strongly on the packing, by about 0.14 eV (12%) on average, and by up to 1.6 eV."], "members": [{"member": "R = phenyl", "rev-vdW-DF2": -1.58, "r²SCAN+rVV10": -1.71, "optB88-vdW": -1.75, "BEEF-vdW": -1.18}, {"member": "R = octyl", "rev-vdW-DF2": -2.06, "r²SCAN+rVV10": -2.2, "optB88-vdW": -2.38, "BEEF-vdW": -1.52}, {"member": "R = dodecyl", "rev-vdW-DF2": -2.42, "r²SCAN+rVV10": -2.57, "optB88-vdW": -2.88, "BEEF-vdW": -1.76}, {"member": "R = octadecyl", "rev-vdW-DF2": -2.96, "r²SCAN+rVV10": -3.14, "optB88-vdW": -3.63, "BEEF-vdW": -2.1}], "agreement": {"margin": 0.1, "all methods": {"on_each_member's_sign": {"agree": 4, "disagree": 0}, "on_each_pair's_order": {"agree": 6, "disagree": 0}}, "r²SCAN+rVV10 against rev-vdW-DF2": {"on_each_member's_sign": {"agree": 4, "disagree": 0}, "on_each_pair's_order": {"agree": 6, "disagree": 0}, "mean_difference": -0.15, "mean_absolute_difference_as_percent_of_the_mean_size": 6.7, "mean_absolute_difference_in_changes_between_members_as_percent_of_their_mean_size": 3.6}, "optB88-vdW against rev-vdW-DF2": {"on_each_member's_sign": {"agree": 4, "disagree": 0}, "on_each_pair's_order": {"agree": 6, "disagree": 0}, "mean_difference": -0.405, "mean_absolute_difference_as_percent_of_the_mean_size": 18.0, "mean_absolute_difference_in_changes_between_members_as_percent_of_their_mean_size": 36.4}, "BEEF-vdW against rev-vdW-DF2": {"on_each_member's_sign": {"agree": 4, "disagree": 0}, "on_each_pair's_order": {"agree": 6, "disagree": 0}, "mean_difference": 0.615, "mean_absolute_difference_as_percent_of_the_mean_size": 27.3, "mean_absolute_difference_in_changes_between_members_as_percent_of_their_mean_size": 33.3}}}, {"quantity": "the change of work function, in eV", "methods_and_checks": ["Plane-wave PAW DFT in VASP 6.6.1, at 0 K with no vibrations. rev-vdW-DF2 relaxed the structures, and r²SCAN+rVV10, optB88-vdW and BEEF-vdW are single points on those. These calculations missed our marks against measured monolayers, as their changes of work function are off by 69 to 87%, mostly too negative, and their energies are unchecked. A second, harder search of 55 random layers found a packing over 0.1 eV lower for 3 of them, by up to 0.3 eV (16%). It moved their changes of work function, which depend strongly on the packing, by about 0.14 eV (12%) on average, and by up to 1.6 eV."], "members": [{"member": "R = phenyl", "rev-vdW-DF2": 0.31, "r²SCAN+rVV10": 0.37, "optB88-vdW": 0.33, "BEEF-vdW": 0.43}, {"member": "R = octyl", "rev-vdW-DF2": 0.23, "r²SCAN+rVV10": 0.32, "optB88-vdW": 0.24, "BEEF-vdW": 0.32}, {"member": "R = dodecyl", "rev-vdW-DF2": 0.23, "r²SCAN+rVV10": 0.32, "optB88-vdW": 0.25, "BEEF-vdW": 0.33}, {"member": "R = octadecyl", "rev-vdW-DF2": 0.22, "r²SCAN+rVV10": 0.31, "optB88-vdW": 0.23, "BEEF-vdW": 0.32}], "agreement": {"margin": 0.3, "all methods": {"on_each_member's_sign": {"agree": 1, "disagree": 0, "too_close_to_tell": 3}, "on_each_pair's_order": {"agree": 0, "disagree": 0, "too_close_to_tell": 6}}, "r²SCAN+rVV10 against rev-vdW-DF2": {"on_each_member's_sign": {"agree": 1, "disagree": 0, "too_close_to_tell": 3}, "on_each_pair's_order": {"agree": 0, "disagree": 0, "too_close_to_tell": 6}, "mean_difference": 0.0825, "mean_absolute_difference_as_percent_of_the_mean_size": null, "mean_absolute_difference_in_changes_between_members_as_percent_of_their_mean_size": null}, "optB88-vdW against rev-vdW-DF2": {"on_each_member's_sign": {"agree": 1, "disagree": 0, "too_close_to_tell": 3}, "on_each_pair's_order": {"agree": 0, "disagree": 0, "too_close_to_tell": 6}, "mean_difference": 0.015, "mean_absolute_difference_as_percent_of_the_mean_size": null, "mean_absolute_difference_in_changes_between_members_as_percent_of_their_mean_size": null}, "BEEF-vdW against rev-vdW-DF2": {"on_each_member's_sign": {"agree": 1, "disagree": 0, "too_close_to_tell": 3}, "on_each_pair's_order": {"agree": 0, "disagree": 0, "too_close_to_tell": 6}, "mean_difference": 0.103, "mean_absolute_difference_as_percent_of_the_mean_size": null, "mean_absolute_difference_in_changes_between_members_as_percent_of_their_mean_size": null}}}]}